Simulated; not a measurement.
{"formula": "Mg3ZnPo4", "space_group": "P-43m", "property": "band gap", "method": {"name": "HSE06, without phonons or spin–orbit coupling, but for the values that name the coupling", "program": "dft", "known_error": "We have no test against measurement on compounds of Po or At, and in our tests on 56 of Tl, Pb or Bi, HSE06 without spin–orbit coupling missed the measured gap by 0.5 eV on average, and was usually too wide."}, "notes": ["The change that spin–orbit coupling makes to the gap is from HSE06 made self-consistent with it.", "The gap with the coupling is the one to compare with measurement.", "In our tests on 16 gaps under 4 eV, HSE06 with the coupling was 0.2 eV narrower than measured on average, and it can be 1 eV narrower in an ionic crystal.", "The remaining notes are on the crystal's structure and ground state.", "Nearly all the compounds of Po from which the hull is built are copies of like elements' compounds, so a missing competing phase is likelier than usual.", "The ground state's two gaps alone don't show whether spin–orbit coupling has inverted the bands."], "values": {"band_gap_eV": 1.46, "gap_type": "direct", "valence_top_at": "Γ", "conduction_bottom_at": "Γ", "least_direct_gap_eV": 1.46, "band_gap_with_spin_orbit_eV": 0.63, "least_direct_gap_with_spin_orbit_eV": 0.63}, "structure": {"cell": {"a": 6.544}, "sites": [["Mg", "3c", 0, 0.5, 0.5], ["Zn", "1a", 0, 0, 0], ["Po", "4e", 0.2424, 0.2424, 0.2424]], "relaxed_in": "r²SCAN+rVV10", "starting_structure": "a guess, made by putting other elements into another crystal's structure, with its cell estimated from like compounds, by learned potentials and a fit to DFT's volumes"}, "ground_state": {"method": "r²SCAN+rVV10", "program": "dft", "energy_above_hull_meV_per_atom": 14, "band_gap_eV": 1.24, "band_gap_with_spin_orbit_eV": 0.51, "magnetic_order": "none"}, "run_times": {"this_property": ["HSE06 single point with band energies (8 atoms, 54 k-points, bands at 1 k-point): 34 s on 16 vCPUs (Intel Xeon).", "HSE06+SOC single point (8 atoms, 54 k-points): 7.2 min on 16 vCPUs (Intel Xeon).", "Together these used 2.1 vCPU-hours."]}}